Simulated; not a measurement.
{"property": "segregation of a dopant, solute or vacancy to a planar fault", "host": "Cu", "host_structure": "fcc", "fault": "top of the slip by 1/6[1 1 -2] on (1 1 1)", "guest": "Cr on a site of Cu", "series": ["Guests on sites of Cu at the top of the slip by 1/6[1 1 -2] on (1 1 1) in fcc Cu"], "definition": "A segregation energy is that of the cell with the guest at a site, less that with it at the reference, 11.4 Å from the fault's middle. A negative one means that the fault binds the guest. The crystal has slipped by 0.53 of the vector, where its energy is highest, so a negative one lowers the barrier to slip.", "method": "r²SCAN, with plane waves and PAW, in a fixed periodic cell of 132 sites, in which the faults lie 23 Å apart and the guest 8.8 Å from its images. The learned potential PET-MAD, which knows no charge, relaxed 15 starts, with the guest or its neighbours pushed off each site. r²SCAN relaxed every atom, from each ideal site, keeping each start's symmetry, with each atomic plane's centre held sideways. The plane waves faded out smoothly about a cutoff of 480 eV, with Gaussian smearing of 0.2 eV, and energies are taken to zero width. It was relaxed on 4×4×1 k-points, and its energy is on 7×7×2. The DFT code's search for lower electronic states ran on each final structure, on the coarser mesh, and included magnetic ones. PBEsol and RPBE repeated the main sites as single points on r²SCAN's structures, at 390 and 390 eV. The structures were scaled by 0.997 for PBEsol and 1.027 for RPBE, which brings the pure host to that functional's own volume. There is no spin–orbit coupling, and no vibration or temperature. Neighbours are listed out to 3.08 Å, or to 1.22 times the nearest one's distance if that is more.", "known_errors": "These segregation energies haven't been checked against measurements. Wider or longer cells, or denser k-meshes, moved the energies of ten substitutional solutes in nonmagnetic elemental metals by 0.005 eV (5%) on average, and at most by 0.02. Larger cells weren't tried in compounds. A search with three times the starts and no symmetry changed one of 13 cases drawn at random, none of them an interstitial, by over 0.01 eV. That was Ni in TiN, by 0.06, which can leave its site in several directions. A metal's expansion is an estimate, corrected by the finer mesh's stress and a guessed stiffness, and can differ by 0.05 Å from its relaxed structure's.", "segregation_energy_on_the_site_nearest_the_fault's_middle_eV": {"r2SCAN": -0.037, "PBEsol": -0.016, "RPBE": -0.02}, "agreement": "The methods agree on the sign. They span 0.021, or 86% of their mean size.", "sites": [{"height_ang": -1.06, "segregation_energy_eV": {"r2SCAN": -0.037, "PBEsol": -0.016, "RPBE": -0.02}, "r2SCAN": {"without_the_guest": {"neighbours_ang": "2 Cu at 2.471, 9 Cu at 2.529, 1 Cu at 3.018, 1 Cu at 3.081", "bader_charge_e": 0.0}, "neighbours_ang": "2 Cu at 2.516, 2 Cu at 2.553, 4 Cu at 2.573, 3 Cu at 2.591, 1 Cu at 2.974, 1 Cu at 3.032", "move_off_the_site_ang": 0.04, "bader_charge_e": 0.74, "moment_muB": 3.44, "segregation_on_the_coarser_mesh_eV": -0.038}}, {"height_ang": -3.13, "segregation_energy_eV": {"r2SCAN": -0.01, "PBEsol": -0.008, "RPBE": -0.006}, "r2SCAN": {"without_the_guest": {"neighbours_ang": "12 Cu at 2.529", "bader_charge_e": 0.0}, "neighbours_ang": "6 Cu at 2.561, 6 Cu at 2.573", "move_off_the_site_ang": 0.01, "bader_charge_e": 0.75, "moment_muB": 3.39, "segregation_on_the_coarser_mesh_eV": -0.011}}, {"height_ang": -5.19, "segregation_energy_eV": {"r2SCAN": -0.003}, "r2SCAN": {"without_the_guest": {"neighbours_ang": "12 Cu at 2.528", "bader_charge_e": 0.0}, "neighbours_ang": "6 Cu at 2.560, 6 Cu at 2.570", "move_off_the_site_ang": 0.0, "bader_charge_e": 0.75, "moment_muB": 3.39, "segregation_on_the_coarser_mesh_eV": 0.001}}, {"height_ang": -9.32, "segregation_energy_eV": {"r2SCAN": -0.001}, "r2SCAN": {"without_the_guest": {"neighbours_ang": "12 Cu at 2.528", "bader_charge_e": 0.0}, "neighbours_ang": "6 Cu at 2.560, 6 Cu at 2.570", "move_off_the_site_ang": 0.0, "bader_charge_e": 0.75, "moment_muB": 3.39, "segregation_on_the_coarser_mesh_eV": 0.0}}, {"height_ang": -11.39, "role": "the reference", "stands_at_eV": 0.0, "r2SCAN": {"without_the_guest": {"neighbours_ang": "12 Cu at 2.528", "bader_charge_e": 0.0}, "neighbours_ang": "6 Cu at 2.560, 6 Cu at 2.570", "move_off_the_site_ang": 0.0, "bader_charge_e": 0.75, "moment_muB": 3.39}}], "change_in_the_fault's_energy_for_each_percent_of_those_sites_mJ_per_m2": {"about": "It's an estimate for dilute guests spread at random, with no segregation. One part sums the energies on the 6 atomic planes of Cu nearest the fault, and is uncertain by about 0.9, from the reference alone. The other is from the fault's own stress, as each per cent changes the lattice by +0.113%, taken as alike along all axes.", "r2SCAN": -2.0, "its_parts": {"from_the_sites": -2.9, "from_the_lattice": 0.9}}, "relaxation_volume_at_the_reference_from_the_cell's_pressure_r2SCAN_ang3": 3.9, "clean_fault_r2SCAN": {"energy_mJ_per_m2": 187, "expansion_along_the_normal_ang": 0.06, "volume_for_each_site_ang3": 11.46}, "perfect_crystal_r2SCAN": {"space_group": "Fm-3m (225)", "unstrained_cell_to_which_the_indices_refer": {"a_ang": 3.576, "b_ang": 3.576, "c_ang": 3.576, "alpha": 90.0, "beta": 90.0, "gamma": 90.0}, "bulk_modulus_at_fixed_shape_and_sites_GPa": 162}, "structures_r2SCAN": {"about": "The atoms are those nearest the guest, in Å from it, with z along the fault's normal.", "cell_ang": [[7.585, -4.379, 0.0], [0.0, 8.759, 0.0], [-0.594, -0.343, 22.775]], "at_a_height_of_-1.06_ang": ["Cr 0.000 0.000 0.000", "Cu -0.611 1.144 2.156", "Cu 0.685 -1.102 2.156", "Cu 1.282 -2.207 -0.019", "Cu -1.271 2.214 -0.019", "Cu 1.285 2.228 -0.046", "Cu 2.572 -0.001 -0.046", "Cu -1.295 -2.224 -0.043", "Cu -2.573 -0.009 -0.043", "Cu -1.280 -0.739 -2.128", "Cu 0.000 1.477 -2.128", "Cu 1.279 -0.739 -2.128", "Cu -1.843 -1.064 2.078", "Cu 1.915 1.106 2.074", "Cu 0.002 -2.906 -2.097", "Cu -2.516 1.454 -2.097", "Cu 2.518 1.454 -2.107", "Cu -0.588 -3.260 2.091", "Cu -3.118 1.121 2.091", "Cu 3.195 -1.075 2.092", "Cu 0.667 3.305 2.092", "Cu -0.596 -0.344 4.176", "Cu -1.866 3.320 2.102", "Cu 1.942 -3.276 2.102", "Cu 3.786 2.186 -0.041", "Cu 0.002 -4.374 -0.035", "Cu -3.787 2.188 -0.035", "Cu -1.260 3.657 -2.105", "Cu 2.537 -2.920 -2.105", "Cu 3.802 -0.738 -2.112"], "at_the_reference": ["Cr 0.000 0.000 0.000", "Cu 1.280 2.217 0.000", "Cu 2.560 0.000 0.000", "Cu -1.280 -2.217 0.000", "Cu 1.280 -2.217 0.000", "Cu -2.560 0.000 0.000", "Cu -1.280 2.217 0.000", "Cu -1.282 -0.740 -2.100", "Cu -1.282 0.740 2.101", "Cu 0.000 1.480 -2.101", "Cu 0.000 -1.480 2.101", "Cu 1.282 -0.740 -2.101", "Cu 1.282 0.740 2.100", "Cu -2.521 -1.455 2.067", "Cu 2.521 1.455 -2.067", "Cu 2.520 -1.455 2.067", "Cu 0.000 -2.910 -2.067", "Cu 0.000 2.910 2.067", "Cu -2.520 1.455 -2.067", "Cu 3.793 2.190 0.000", "Cu 0.000 4.379 0.000", "Cu 3.793 -2.190 0.000", "Cu 3.800 -0.735 -2.073", "Cu -2.537 2.923 2.073", "Cu -1.263 3.658 -2.073", "Cu -1.263 -3.658 2.073", "Cu 1.263 3.658 -2.073", "Cu 1.263 -3.658 2.073", "Cu 2.537 -2.923 -2.073", "Cu -3.800 0.735 2.073"]}, "run_times": ["r²SCAN relaxation of the perfect crystal, in the DFT code (1 atoms): 12 s on 8 vCPUs (AMD EPYC).", "r²SCAN single points of the perfect crystal, in the DFT code (11 atoms): 170 s on 8 vCPUs (AMD EPYC).", "r²SCAN relaxations and single points along a slip, in the DFT code, 2 runs (11 atoms): 108 to 1,056 s each on 16 vCPUs (AMD EPYC).", "a search of a guest's sites and forms on the learned potential PET-MAD (132 atoms): 40 s on 16 vCPUs (Intel Xeon).", "r²SCAN runs of the wide cell without a guest, in the DFT code, 2 runs (132 atoms): 75 to 477 s each on 16 vCPUs (AMD EPYC).", "r²SCAN relaxation and single point of a guest at one site, in the DFT code, 4 runs (132 atoms): 602 to 1,161 s each on 32 vCPUs (AMD EPYC, Intel Xeon).", "r²SCAN relaxation and single point of a guest at one site, in the DFT code (132 atoms): 773 s on 16 vCPUs (AMD EPYC).", "PBEsol search for the perfect crystal's volume, in the DFT code (1 atoms): 4 s on 8 vCPUs (AMD EPYC).", "PBEsol single points on r²SCAN's structures, in the DFT code, 3 runs (132 atoms): 593 to 805 s each on 16 vCPUs (AMD EPYC).", "RPBE search for the perfect crystal's volume, in the DFT code (1 atoms): 6 s on 8 vCPUs (AMD EPYC).", "RPBE single points on r²SCAN's structures, in the DFT code, 3 runs (132 atoms): 548 to 919 s each on 16 vCPUs (AMD EPYC)."]}